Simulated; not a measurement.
{"series": "The ideal strength of wurtzite crystals in tension along [1 0 -1 0]", "what_changes": "the crystal", "about": "These values are gathered from the members' own records, and the series may have further members that aren't given here. A pair of members is compared in the methods that have both. The methods disagree on it if two put it in opposite orders, each by more than any stated margin, and it's otherwise too close to tell if one is within that margin. Signs are counted likewise. A percentage is null where the mean size is within the margin. Agreement between methods doesn't show that they're right.", "quantities": [{"quantity": "the peak stress, in GPa", "methods_and_checks": ["The ideal strength is the first peak of the true stress against the engineering strain, along a path that keeps the cell's periodicity and the symmetry that the load leaves. It is an upper bound for a crystal with no defects, and real ones usually fail far below it. Each functional followed its own path in VASP 6.6.1 (a patched build), but any value of HSE06's is an estimate from a single point. On the cases calculated so far, the main method missed its check against published measurements, most of them taken from abstracts or at second hand: the limit in tension should be at least the strength of the best whiskers, nanowires and sheets, and was 2.4 times that at the median of 31 axes. But it was over 10% below in 5, mostly fcc metals along [1 1 0], whose measurements are themselves doubtful. Over all, the order was right in 84% of the pairs whose measurements differ by over 30%."], "members": [{"member": "wurtzite BeO", "r2SCAN": 38.3, "PBEsol": 39.7, "RPBE": 31.8, "HSE06": 39.2}, {"member": "wurtzite BN", "r2SCAN": 66.2, "PBEsol": 72.0, "RPBE": 61.8, "HSE06": 74.7}, {"member": "wurtzite AlN", "r2SCAN": 43.2, "PBEsol": 36.5, "RPBE": 39.8, "HSE06": 42.8}, {"member": "wurtzite SiC", "r2SCAN": 55.4, "PBEsol": 54.6, "RPBE": 49.3, "HSE06": 58.2}, {"member": "wurtzite ZnO", "r2SCAN": 17.9, "PBEsol": 18.4, "RPBE": 19.4, "HSE06": 20.2}, {"member": "wurtzite ZnS", "r2SCAN": 12.2, "PBEsol": 12.5, "RPBE": 8.3, "HSE06": 11.4}, {"member": "wurtzite GaN", "r2SCAN": 39.6, "PBEsol": 38.4, "RPBE": 30.7, "HSE06": 40.2}, {"member": "wurtzite GaP", "r2SCAN": 16.5, "PBEsol": 16.0, "RPBE": 12.8, "HSE06": 16.7}, {"member": "wurtzite CdS", "r2SCAN": 9.42, "PBEsol": 9.63, "RPBE": 6.41, "HSE06": 10.5}, {"member": "wurtzite CdSe", "r2SCAN": 7.52, "PBEsol": 7.6, "RPBE": 4.78, "HSE06": 7.32}, {"member": "wurtzite InN", "r2SCAN": 23.6, "PBEsol": 23.1, "RPBE": 21.3, "HSE06": 25.8}, {"member": "wurtzite InP", "r2SCAN": 12.3, "PBEsol": 11.9, "RPBE": 9.2, "HSE06": 12.5}], "agreement": {"margin": 0.2, "all methods": {"on_each_member's_sign": {"agree": 12, "disagree": 0}, "on_each_pair's_order": {"agree": 62, "disagree": 4}}, "PBEsol against r2SCAN": {"on_each_member's_sign": {"agree": 12, "disagree": 0}, "on_each_pair's_order": {"agree": 62, "disagree": 3, "too_close_to_tell": 1}, "mean_difference": -0.151, "mean_absolute_difference_as_percent_of_the_mean_size": 5.4, "mean_absolute_difference_in_changes_between_members_as_percent_of_their_mean_size": 11.9}, "RPBE against r2SCAN": {"on_each_member's_sign": {"agree": 12, "disagree": 0}, "on_each_pair's_order": {"agree": 64, "disagree": 1, "too_close_to_tell": 1}, "mean_difference": -3.88, "mean_absolute_difference_as_percent_of_the_mean_size": 14.5, "mean_absolute_difference_in_changes_between_members_as_percent_of_their_mean_size": 12.5}, "HSE06 against r2SCAN": {"on_each_member's_sign": {"agree": 12, "disagree": 0}, "on_each_pair's_order": {"agree": 65, "disagree": 0, "too_close_to_tell": 1}, "mean_difference": 1.45, "mean_absolute_difference_as_percent_of_the_mean_size": 5.9, "mean_absolute_difference_in_changes_between_members_as_percent_of_their_mean_size": 10.9}}}, {"quantity": "the strain at the peak, in per cent", "methods_and_checks": ["The ideal strength is the first peak of the true stress against the engineering strain, along a path that keeps the cell's periodicity and the symmetry that the load leaves. It is an upper bound for a crystal with no defects, and real ones usually fail far below it. Each functional followed its own path in VASP 6.6.1 (a patched build), but any value of HSE06's is an estimate from a single point. On the cases calculated so far, the main method missed its check against published measurements, most of them taken from abstracts or at second hand: the limit in tension should be at least the strength of the best whiskers, nanowires and sheets, and was 2.4 times that at the median of 31 axes. But it was over 10% below in 5, mostly fcc metals along [1 1 0], whose measurements are themselves doubtful. Over all, the order was right in 84% of the pairs whose measurements differ by over 30%."], "members": [{"member": "wurtzite BeO", "r2SCAN": 13.2, "PBEsol": 15.0, "RPBE": 12.5}, {"member": "wurtzite BN", "r2SCAN": 11.2, "PBEsol": 12.5, "RPBE": 11.7}, {"member": "wurtzite AlN", "r2SCAN": 15.6, "PBEsol": 14.4, "RPBE": 16.9}, {"member": "wurtzite SiC", "r2SCAN": 17.5, "PBEsol": 18.6, "RPBE": 17.5}, {"member": "wurtzite ZnO", "r2SCAN": 14.5, "PBEsol": 15.0, "RPBE": 18.1}, {"member": "wurtzite ZnS", "r2SCAN": 15.4, "PBEsol": 16.9, "RPBE": 12.5}, {"member": "wurtzite GaN", "r2SCAN": 17.5, "PBEsol": 18.8, "RPBE": 16.5}, {"member": "wurtzite GaP", "r2SCAN": 17.5, "PBEsol": 17.5, "RPBE": 15.0}, {"member": "wurtzite CdS", "r2SCAN": 20.3, "PBEsol": 20.6, "RPBE": 15.7}, {"member": "wurtzite CdSe", "r2SCAN": 19.3, "PBEsol": 20.0, "RPBE": 14.4}, {"member": "wurtzite InN", "r2SCAN": 16.9, "PBEsol": 17.5, "RPBE": 20.0}, {"member": "wurtzite InP", "r2SCAN": 18.4, "PBEsol": 20.0, "RPBE": 16.4}], "agreement": {"margin": 2.0, "all methods": {"on_each_member's_sign": {"agree": 12, "disagree": 0}, "on_each_pair's_order": {"agree": 16, "disagree": 8, "too_close_to_tell": 42}}, "PBEsol against r2SCAN": {"on_each_member's_sign": {"agree": 12, "disagree": 0}, "on_each_pair's_order": {"agree": 32, "disagree": 0, "too_close_to_tell": 34}, "mean_difference": 0.792, "mean_absolute_difference_as_percent_of_the_mean_size": 6.0, "mean_absolute_difference_in_changes_between_members_as_percent_of_their_mean_size": 31.3}, "RPBE against r2SCAN": {"on_each_member's_sign": {"agree": 12, "disagree": 0}, "on_each_pair's_order": {"agree": 21, "disagree": 6, "too_close_to_tell": 39}, "mean_difference": -0.842, "mean_absolute_difference_as_percent_of_the_mean_size": 13.7, "mean_absolute_difference_in_changes_between_members_as_percent_of_their_mean_size": 107.2}}}]}